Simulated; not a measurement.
{"material": "P6₃/mmc InGaO₃(0001) on P6₃/mmc BN(0001)", "family": "junctions of semiconductors and insulators", "design": {"substrate": "BN", "film": "InGaO3", "fit": 1}, "method": "One abrupt interface between two stoichiometric slabs in vacuum, at 0 K, with the film strained to the substrate. Indices are on the axes of each space group's standard setting. Each crystal was relaxed beforehand in r²SCAN+rVV10 in VASP. The learned potential PET-MAD ranked its faces and endings, and with D3 chose the arrangement, and but for magnetic metals and some other magnets set the film's thinning and inner displacements and each slab's far face, which DFT holds as they are. r²SCAN+rVV10 in our DFT code (PAW, 480 eV, dipole correction) relaxed up to 6 Å on each side of the interface, and the same atoms of each slab alone, for up to three pairs of endings. The values are those of the pair with the highest work of separation less the cost of its two cuts, which is the potential's less what the bare slabs gain in DFT. Band edges are those of the unstrained bulk crystals in HSE06, plus any spin–orbit shift from r²SCAN in VASP, lined up by the atoms' potentials in each slab's middle, and followed to the interface along any field there.", "check_against_measurements": {"summary": "The valence offsets were compared with published measurements on 103 pairs, whatever face was measured, and the conduction offsets on 40, many of them derived from measured gaps. They were 0.91 and 0.93 eV off (root mean square). Half of the valence offsets were within 0.38 eV, but 19 missed by over 1 eV, and the worst by 3.9 eV. Sorted afterwards, those with a face that is said to be made neutral by a partly filled plane, or with a warning of a field, did no better than predicting no change, and those with a gap of over 6 eV were about 1.2 eV off. The work and the dipole are unchecked. About a fifth of the library was added after this comparison: most of its magnets, ordered alloys and semimetals, every crystal of over 24 atoms, and those with Pr, Nd or a noble gas.", "properties": {"valence offset": {"bar": "missed, with a mean error in a change of 0.92 eV, against a bar of 0.35 and 1.76 for predicting no change", "least_change_taken_as_resolved": "0.95 eV"}, "conduction offset": {"bar": "missed, with a mean error in a change of 0.70 eV, against a bar of 0.35 and 1.42 for predicting no change", "least_change_taken_as_resolved": "0.95 eV"}}}, "warnings": ["Nothing tests how far the two crystals would react in time, or whether this interface could be grown. Other faces, endings or oxygen contents can give very different values."], "caution": "Some of these results are doubtful; see the notes after them.", "substrate": {"formula": "BN", "space_group": "P6_3/mmc", "lattice_lengths_A": [2.502, 2.502, 6.471], "face": "(0001)", "cells_in_the_ending": 1, "outer_planes_before_relaxing": "BN, BN at 3.2 Å", "on_the_relaxed_bare_face": "each element's outermost atom lies at a depth of 0.0 Å for B and 0.0 Å for N", "hse06_gap_eV": 5.52, "r2scan_rvv10_gap_without_spin_orbit_coupling_eV": 4.72, "spin_orbit_coupling_included": false, "bare_ionisation_energy_eV": 6.59, "bare_electron_affinity_eV": 1.07}, "film": {"formula": "InGaO3", "space_group": "P6_3/mmc", "lattice_lengths_A": [3.322, 3.322, 12.027], "face": "(0001)", "cells_in_the_ending": 2, "outer_planes_before_relaxing": "GaO, O₂ at 2.0 Å", "on_the_relaxed_bare_face": "each element's outermost atom lies at a depth of 0.0 Å for O, 0.7 Å for Ga and 3.5 Å for In", "note": "The lattice lengths are the unstrained crystal's, and the bare levels the strained film's.", "hse06_gap_eV": 3.3, "r2scan_rvv10_gap_without_spin_orbit_coupling_eV": 2.19, "spin_orbit_coupling_included": true, "bare_ionisation_energy_eV": 8.02, "bare_electron_affinity_eV": 4.73}, "fit": "4 cells of InGaO₃(0001) on 7 of BN(0001), with [2-1-10] along [5-4-10], in 38.0 Å² and 144 atoms; the film is strained by −0.3% and −0.3% in the plane and +0.4% along its normal", "values": {"valence_offset_eV": -2.79, "conduction_offset_eV": -5.01, "work_of_separation_J_per_m2": 0.21, "shortest_distance_across_A": 2.84, "interface_dipole_eV": -1.36, "alignment": "staggered (type II), with the lower conduction edge in InGaO₃ and the higher valence edge in BN"}, "standard_errors": {"valence_offset_eV": 0.2, "conduction_offset_eV": 0.2, "interface_dipole_eV": 0.2}, "definitions": {"valence_offset_eV": "The film's valence edge less the substrate's.", "conduction_offset_eV": "The film's conduction edge less the substrate's.", "work_of_separation_J_per_m2": "The energy to part the interface into two relaxed slabs, with the film still strained.", "shortest_distance_across_A": "The shortest distance between an atom of the substrate and one of the film.", "interface_dipole_eV": "How far joining raises the film's levels against the substrate's, from where a common vacuum level puts them.", "standard_errors": "Rough allowances for tied endings, a field in a slab, charge in r²SCAN's bands or a semimetal's gap on the k-mesh. They aren't statistical, and leave out the method's own error."}, "search": ["the learned potential PET-MAD, with D3's dispersion, relaxed 32 placings, and has a work of separation of 0.41 J/m² for this one", "BN ends, before relaxing and in one cell of its face, in BN, BN at 3.2 Å", "InGaO₃(0001) is made neutral by a partly filled outer plane, and ends, before relaxing and in 2 cells of its face, in GaO, O₂ at 2.0 Å"], "other_endings": [], "bonding": "shortest distance across 2.84 Å (O–B, the film's atom first); contacts within 1.17 times their covalent radii and 0.7 Å of both atoms' shortest: none", "structure": {"cell_A": [[-1.251, 6.501, 0.0], [-5.005, -4.334, 0.0], [0.0, 0.0, 51.84]], "symbols": "B N B N B N B N B N B N B N B N B N B N B N B N B N B N B N B N B N B N B N B N B N B N B N B N B N B N B N B N B N B N B N B N B N B N B N B N B N B N B N B N B N B N Ga O O O In In O O Ga O Ga O O O In In O O Ga O Ga O O O In In O O O Ga Ga O O O In In O O Ga O Ga O O O In In O O Ga O Ga O O O In In O O O Ga", "substrate_atoms": 84, "positions_from_the_learned_potential_A": [[-3.74, -0.72, 6.75], [-2.49, -1.44, 6.75], [-2.51, -1.45, 10.07], [-3.76, -0.73, 10.07], [-3.75, -0.72, 13.44], [-2.5, -1.44, 13.44], [-2.5, -1.44, 16.67], [-3.75, -0.72, 16.67], [-3.74, -0.74, 20.04], [-2.48, -1.46, 20.03], [-2.47, -1.51, 23.35], [-3.72, -0.78, 23.34], [-4.99, 1.44, 6.75], [-3.74, 0.72, 6.75], [-3.76, 0.71, 10.07], [-5.01, 1.44, 10.07], [-5.0, 1.44, 13.44], [-3.75, 0.72, 13.44], [-3.75, 0.72, 16.67], [-5.0, 1.44, 16.67], [-4.99, 1.43, 20.04], [-3.74, 0.7, 20.03], [-3.72, 0.66, 23.41], [-4.97, 1.39, 23.37], [-2.49, 1.44, 6.75], [-1.23, 0.72, 6.75], [-1.26, 0.71, 10.07], [-2.51, 1.44, 10.07], [-2.5, 1.44, 13.44], [-1.25, 0.72, 13.44], [-1.25, 0.72, 16.67], [-2.5, 1.44, 16.67], [-2.49, 1.43, 20.04], [-1.23, 0.7, 20.03], [-1.21, 0.66, 23.38], [-2.47, 1.39, 23.38], [-3.74, 3.61, 6.75], [-2.49, 2.89, 6.75], [-2.51, 2.88, 10.07], [-3.76, 3.6, 10.07], [-3.75, 3.61, 13.44], [-2.5, 2.89, 13.44], [-2.5, 2.89, 16.67], [-3.75, 3.61, 16.67], [-3.74, 3.59, 20.04], [-2.48, 2.87, 20.03], [-2.47, 2.83, 23.35], [-3.71, 3.55, 23.28], [-4.99, -2.89, 6.75], [-4.99, 2.89, 6.75], [-5.01, 2.88, 10.07], [-5.01, -2.9, 10.07], [-5.0, -2.89, 13.44], [-5.0, 2.89, 13.44], [-5.0, 2.89, 16.67], [-5.0, -2.89, 16.67], [-4.99, -2.91, 20.04], [-4.99, 2.87, 20.03], [-4.96, 2.83, 23.35], [-4.97, -2.95, 23.34], [-1.23, 3.61, 6.75], [-4.99, -1.44, 6.75], [-5.01, -1.45, 10.07], [-1.26, 3.6, 10.07], [-1.25, 3.61, 13.44], [-5.0, -1.44, 13.44], [-5.0, -1.44, 16.67], [-1.25, 3.61, 16.67], [-1.23, 3.59, 20.04], [-4.99, -1.46, 20.03], [-4.96, -1.5, 23.36], [-1.21, 3.55, 23.37], [-1.23, -0.72, 6.75], [-1.23, 5.06, 6.75], [-1.26, 5.05, 10.07], [-1.26, -0.73, 10.07], [-1.25, -0.72, 13.44], [-1.25, 5.06, 13.44], [-1.25, 5.06, 16.67], [-1.25, -0.72, 16.67], [-1.23, -0.74, 20.04], [-1.23, 5.04, 20.03], [-1.21, 5.0, 23.39], [-1.22, -0.78, 23.39], [-1.81, 4.87, 44.39], [-1.57, 3.23, 45.09], [-3.8, 2.8, 42.54], [-1.4, 4.95, 42.61], [-3.8, -2.25, 41.58], [-2.01, 3.15, 41.41], [-2.59, 1.35, 40.4], [-5.11, -0.82, 40.48], [-2.6, 1.35, 38.48], [-3.86, -2.26, 38.48], [-5.11, -0.82, 38.48], [-1.98, 3.15, 38.48], [-2.61, 1.35, 36.52], [-5.11, -0.82, 36.52], [-3.86, -2.26, 35.46], [-1.98, 3.15, 35.46], [-3.86, 2.79, 34.4], [-1.36, 4.96, 34.4], [-3.86, 2.79, 32.44], [-3.86, -2.26, 32.44], [-1.35, 4.96, 32.44], [-1.98, 3.15, 32.44], [-3.79, 2.82, 30.51], [-1.41, 4.93, 30.42], [-3.84, -2.3, 29.6], [-1.97, 3.21, 29.27], [-2.81, 1.6, 28.24], [-4.95, -0.94, 28.35], [-3.38, -2.83, 26.08], [-3.64, -1.19, 26.87], [-1.18, 1.62, 44.39], [-0.94, -0.02, 45.09], [-3.17, -0.45, 42.54], [-0.77, 1.7, 42.61], [-4.43, 1.0, 41.58], [-1.38, -0.1, 41.41], [-3.22, 4.6, 40.4], [-5.74, 2.43, 40.48], [-3.23, 4.6, 38.48], [-4.48, 0.99, 38.48], [-5.73, 2.43, 38.48], [-1.35, -0.1, 38.48], [-3.23, 4.6, 36.52], [-5.73, 2.43, 36.52], [-4.48, 0.99, 35.46], [-1.35, -0.1, 35.46], [-3.23, -0.46, 34.4], [-0.73, 1.71, 34.4], [-3.23, -0.46, 32.44], [-4.48, 0.99, 32.44], [-0.73, 1.71, 32.44], [-1.35, -0.1, 32.44], [-3.17, -0.43, 30.51], [-0.79, 1.68, 30.42], [-4.46, 0.95, 29.61], [-1.34, -0.04, 29.28], [-2.19, -1.65, 28.24], [-5.57, 2.31, 28.35], [-4.0, 0.42, 26.08], [-4.27, 2.06, 26.88]], "relaxed_positions_A": [[-3.74, -0.72, 6.75], [-2.49, -1.44, 6.75], [-2.51, -1.45, 10.07], [-3.76, -0.73, 10.07], [-3.75, -0.72, 13.44], [-2.5, -1.44, 13.44], [-2.5, -1.44, 16.67], [-3.75, -0.72, 16.67], [-3.73, -0.74, 20.0], [-2.48, -1.46, 19.99], [-2.46, -1.51, 23.28], [-3.71, -0.78, 23.29], [-4.99, 1.44, 6.75], [-3.74, 0.72, 6.75], [-3.76, 0.71, 10.07], [-5.01, 1.44, 10.07], [-5.0, 1.44, 13.44], [-3.75, 0.72, 13.44], [-3.75, 0.72, 16.67], [-5.0, 1.44, 16.67], [-4.98, 1.43, 20.0], [-3.73, 0.7, 19.99], [-3.71, 0.66, 23.32], [-4.96, 1.39, 23.31], [-2.49, 1.44, 6.75], [-1.23, 0.72, 6.75], [-1.26, 0.71, 10.07], [-2.51, 1.44, 10.07], [-2.5, 1.44, 13.44], [-1.25, 0.72, 13.44], [-1.25, 0.72, 16.67], [-2.5, 1.44, 16.67], [-2.48, 1.43, 20.0], [-1.23, 0.7, 19.99], [-1.21, 0.66, 23.31], [-2.46, 1.39, 23.31], [-3.74, 3.61, 6.75], [-2.49, 2.89, 6.75], [-2.51, 2.88, 10.07], [-3.76, 3.6, 10.07], [-3.75, 3.61, 13.44], [-2.5, 2.89, 13.44], [-2.5, 2.89, 16.67], [-3.75, 3.61, 16.67], [-3.73, 3.59, 20.0], [-2.48, 2.87, 19.99], [-2.46, 2.83, 23.28], [-3.71, 3.55, 23.24], [-4.99, -2.89, 6.75], [-4.99, 2.89, 6.75], [-5.01, 2.88, 10.07], [-5.01, -2.9, 10.07], [-5.0, -2.89, 13.44], [-5.0, 2.89, 13.44], [-5.0, 2.89, 16.67], [-5.0, -2.89, 16.67], [-4.98, -2.91, 20.0], [-4.98, 2.87, 19.99], [-4.96, 2.83, 23.28], [-4.97, -2.95, 23.28], [-1.23, 3.61, 6.75], [-4.99, -1.44, 6.75], [-5.01, -1.45, 10.07], [-1.26, 3.6, 10.07], [-1.25, 3.61, 13.44], [-5.0, -1.44, 13.44], [-5.0, -1.44, 16.67], [-1.25, 3.61, 16.67], [-1.23, 3.59, 20.0], [-4.98, -1.46, 19.99], [-4.96, -1.5, 23.29], [-1.21, 3.55, 23.31], [-1.23, -0.72, 6.75], [-1.23, 5.06, 6.75], [-1.26, 5.05, 10.07], [-1.26, -0.73, 10.07], [-1.25, -0.72, 13.44], [-1.25, 5.06, 13.44], [-1.25, 5.06, 16.67], [-1.25, -0.72, 16.67], [-1.23, -0.74, 20.0], [-1.23, 5.04, 20.0], [-1.21, 5.0, 23.31], [-1.21, -0.78, 23.32], [-1.81, 4.88, 44.4], [-1.57, 3.24, 45.11], [-3.8, 2.81, 42.55], [-1.4, 4.95, 42.63], [-3.81, -2.25, 41.59], [-2.01, 3.15, 41.43], [-2.59, 1.35, 40.42], [-5.12, -0.82, 40.49], [-2.61, 1.35, 38.49], [-3.86, -2.26, 38.49], [-5.11, -0.82, 38.49], [-1.98, 3.16, 38.49], [-2.61, 1.35, 36.53], [-5.11, -0.82, 36.53], [-3.86, -2.26, 35.48], [-1.98, 3.16, 35.48], [-3.86, 2.8, 34.42], [-1.36, 4.97, 34.42], [-3.86, 2.8, 32.46], [-3.86, -2.26, 32.46], [-1.36, 4.96, 32.46], [-1.98, 3.16, 32.46], [-3.8, 2.82, 30.54], [-1.41, 4.94, 30.45], [-3.84, -2.3, 29.61], [-1.97, 3.23, 29.28], [-2.8, 1.59, 28.28], [-4.95, -0.93, 28.38], [-3.39, -2.83, 26.14], [-3.66, -1.19, 26.87], [-1.18, 1.63, 44.4], [-0.94, -0.01, 45.11], [-3.18, -0.44, 42.55], [-0.78, 1.7, 42.63], [-4.43, 1.0, 41.59], [-1.38, -0.1, 41.43], [-3.22, 4.6, 40.42], [-5.74, 2.43, 40.49], [-3.23, 4.6, 38.49], [-4.48, 0.99, 38.49], [-5.73, 2.44, 38.49], [-1.36, -0.09, 38.49], [-3.23, 4.6, 36.53], [-5.74, 2.43, 36.53], [-4.48, 0.99, 35.48], [-1.36, -0.09, 35.48], [-3.23, -0.45, 34.42], [-0.73, 1.71, 34.42], [-3.23, -0.46, 32.46], [-4.48, 0.99, 32.46], [-0.73, 1.71, 32.46], [-1.36, -0.09, 32.46], [-3.17, -0.43, 30.54], [-0.79, 1.69, 30.45], [-4.47, 0.95, 29.61], [-1.35, -0.02, 29.28], [-2.18, -1.66, 28.28], [-5.58, 2.32, 28.38], [-4.01, 0.42, 26.13], [-4.29, 2.06, 26.87]], "largest_force_eV_per_A": 0.017}, "notes_on_the_results": {"warnings": ["The slab of InGaO₃ carries a field, by which its levels are put 0.17 eV lower at the interface than in its middle. The values are less sure for that.", "InGaO₃'s bare levels, and so the dipole, are those of its partly filled plane, and may be far from a real surface's. So may the line-up, where the crystals hardly bond.", "In r²SCAN's narrower gaps the two crystals' bands overlap, so charge that passes between them may make the offsets too small.", "The joined cell has rearranged, moving an atom of Ga in InGaO₃ by 1.6 Å, and another search could end elsewhere."]}, "run_times": ["structure search with the learned potential PET-MAD and D3 (144 atoms): 361 s on 16 vCPUs (Intel Xeon).", "r²SCAN+rVV10 potentials and edges of a bulk crystal in our DFT code, 2 runs (4 to 10 atoms): 3 to 6 s each on 16 vCPUs (AMD EPYC).", "HSE06 band edges of a bulk crystal in our DFT code, 2 runs (4 to 10 atoms): 4 to 8 s each on 16 vCPUs (AMD EPYC).", "r²SCAN+rVV10 relaxation of a slab in our DFT code, 3 runs (60 to 144 atoms): 40 to 331 s each on 16 vCPUs (AMD EPYC, Intel Xeon).", "r²SCAN+rVV10 single point of a slab in our DFT code, 3 runs (60 to 144 atoms): 63 to 223 s each on 16 vCPUs (Intel Xeon)."]}